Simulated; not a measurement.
{"formula": "Lu3Y5O12", "space_group": "P1", "property": "orbital make-up of the electronic states", "method": {"name": "r²SCAN, with Löwdin's projections of the states", "program": "our DFT code", "known_error": "In our tests on 61 crystals, our DFT code and VASP agreed within 0.05 eV on a centre and 1 point on a share nine times in ten, but another choice of orbitals often changes a share by 10 to 60% of itself, and typically moves a centre by 0.1 eV, or by 0.3 for an early metal's d and 0.7 for a metal's p."}, "notes": ["Our DFT code projects the states on free atoms' orbitals, made orthogonal by Löwdin's method, and our own script averages over energy, so counts and shares are approximate.", "A shell's centre is the mean energy of the middle 80% of its filled states, over all its element's atoms, and its marks are the means around their 10% and 90% points. Its count includes its share of the bonds, so a formally empty shell has one too.", "What a shell has below the lowest energy that is counted, as in the 2s bands of N, O and F, is left out, so its count can be short.", "Energies are from the valence-band top, and states are counted down to −12 eV. A shell may have gaps between its marks, so its centre is a mean and needn't be a level. Weight in a distant band can pull a mark far out, and the centre too.", "The shares of the highest filled and the lowest empty state are means over any states that are degenerate with them. Those within 0.3 eV can differ, since a flatter band nearby can outweigh that state.", "The d shells of Lu and Y are wide enough to take in part of the neighbours' states, so their weight in the filled states can be too high.", "r²SCAN puts Lu's filled 4f levels too high, so their centre is too shallow, and their share of the highest filled states can be too high.", "These states are calculated without spin–orbit coupling, which would split Lu 4f.", "The remaining notes are on the crystal's structure and ground state.", "The gap in r²SCAN is typically 20 to 30% too narrow, by our tests."], "caution": "Some of these results are doubtful; see the notes after them.", "values": {"filled_shells": {"Lu 5d": {"electrons_per_atom": 1.2, "centre_eV": -2.25, "lower_mark_eV": -3.1, "upper_mark_eV": -1.0}, "Lu 4f": {"electrons_per_atom": 14.0, "centre_eV": -1.46, "lower_mark_eV": -1.9, "upper_mark_eV": -0.8}, "Y 4d": {"electrons_per_atom": 1.2, "centre_eV": -2.25, "lower_mark_eV": -3.2, "upper_mark_eV": -1.0}, "O 2p": {"electrons_per_atom": 4.9, "centre_eV": -1.71, "lower_mark_eV": -2.9, "upper_mark_eV": -0.4}}, "shares_within_0.3_eV_of_the_valence_band_top_percent": {"O 2p": 76, "Lu 4f": 19, "Y 4d": 2, "Lu 5d": 1, "the rest": 2}, "shares_within_0.3_eV_of_the_conduction_band_bottom_percent": {"Y 4d": 18, "O 2p": 8, "Lu 5d": 3, "the rest": 70}, "shares_of_the_highest_filled_state_percent": {"O 2p": 80, "Lu 4f": 18, "Y 4d": 1, "the rest": 2}, "shares_of_the_lowest_empty_state_percent": {"Y 4d": 15, "O 2p": 6, "Lu 5d": 3, "the rest": 76}}, "structure": {"cell": {"a": 9.106, "b": 9.097, "c": 9.114, "alpha": 109.45, "beta": 109.54, "gamma": 109.42}, "sites": [["Lu", "1a", 0, 0, 0], ["Lu", "1a", 0.0335, 0.8156, 0.2806], ["Lu", "1a", 0.2481, 0.7827, 0.9656], ["Lu", "1a", 0.314, 0.2822, 0.5297], ["Lu", "1a", 0.533, 0.7504, 0.7176], ["Lu", "1a", 0.8152, 0.2813, 0.0314], ["Y", "1a", 0.0323, 0.315, 0.782], ["Y", "1a", 0.0653, 0.564, 0.4988], ["Y", "1a", 0.2815, 0.5325, 0.2494], ["Y", "1a", 0.2835, 0.0317, 0.7475], ["Y", "1a", 0.5009, 0.5013, 0.9977], ["Y", "1a", 0.5302, 0.2482, 0.2148], ["Y", "1a", 0.5627, 0.0638, 0.4984], ["Y", "1a", 0.7519, 0.7831, 0.4685], ["Y", "1a", 0.7823, 0.5343, 0.7528], ["Y", "1a", 0.7819, 0.0306, 0.2456], ["O", "1a", 0.0103, 0.5241, 0.7083], ["O", "1a", 0.0131, 0.7931, 0.5188], ["O", "1a", 0.026, 0.7645, 0.0243], ["O", "1a", 0.0384, 0.5629, 0.2333], ["O", "1a", 0.0533, 0.2588, 0.0108], ["O", "1a", 0.0565, 0.0769, 0.2795], ["O", "1a", 0.2403, 0.2614, 0.7339], ["O", "1a", 0.2458, 0.0407, 0.9849], ["O", "1a", 0.2727, 0.4885, 0.4783], ["O", "1a", 0.2932, 0.5785, 0.0209], ["O", "1a", 0.3095, 0.0199, 0.5048], ["O", "1a", 0.3288, 0.8035, 0.7645], ["O", "1a", 0.5073, 0.9856, 0.2133], ["O", "1a", 0.5105, 0.8033, 0.4935], ["O", "1a", 0.5218, 0.5017, 0.2592], ["O", "1a", 0.5402, 0.3045, 0.4786], ["O", "1a", 0.5511, 0.5452, 0.7886], ["O", "1a", 0.5562, 0.2713, 0.9763], ["O", "1a", 0.7394, 0.0008, 0.9742], ["O", "1a", 0.7563, 0.7614, 0.2058], ["O", "1a", 0.7706, 0.2926, 0.7839], ["O", "1a", 0.7958, 0.7757, 0.7222], ["O", "1a", 0.8136, 0.3018, 0.2888], ["O", "1a", 0.8238, 0.0638, 0.518]], "relaxed_in": "r²SCAN", "starting_structure": "a guess, made by putting other elements into another crystal's structure, and relaxing or resizing it with learned potentials"}, "ground_state": {"method": "r²SCAN", "program": "our DFT code", "energy_above_hull_meV_per_atom": 2, "magnetic_order": "none"}, "notes_on_the_results": {"notes": ["The rest of the states lies in shells that aren't named, such as most elements' outer s, or in no orbital, as between the atoms. At the conduction-band bottom it is so large that the named shells are a poor description. Most metals' empty p shells aren't projected on, so their neighbours' counts and shares take in part of that weight."]}, "run_times": {"this_property": ["Our DFT code, r²SCAN single point with density of states (40 atoms, 4×4×4 k-mesh, 8×8×8 k-mesh for the density of states): 12 min on 16 vCPUs (AMD EPYC)."]}}